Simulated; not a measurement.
{"series": "Adsorption of ethyl compounds, EtX, on bare monoclinic HfO₂(001), beyond DFT", "what_changes": "the head group X", "about": "These values are gathered from the members' own records, and the series may have further members that aren't given here. A pair of members is compared in the methods that have both. The methods disagree on it if two put it in opposite orders, each by more than any stated margin, and it's otherwise too close to tell if one is within that margin. Signs are counted likewise. A percentage is null where the mean size is within the margin. Agreement between methods doesn't show that they're right.", "quantities": [{"quantity": "adsorption energy, in eV", "methods_and_checks": ["Plane-wave PAW DFT, with one adsorbate in a periodic slab's cell. A learned potential proposed the poses, r²SCAN+rVV10 relaxed the best, and the other functionals took its lowest structure, which they relaxed again on metals and left as it was elsewhere, so another form may be lower in them. Each value is for the lowest structure found in which the adsorbate stays whole, counted from the clean slab and the free adsorbate, and is negative for binding. A member that reacted in every start, or in effect in its lowest structure, is missing. Reactions weren't searched for and no barrier was calculated, so a member with no remark on a lower product may be only metastable too. Members can also differ in their cell, as each one's coverage shows, and unlike surfaces in their slab's thickness and in how fully they're ended. The methods beyond DFT are single points on r²SCAN+rVV10's structures. The RPA takes the whole slab and PBEsol's orbitals, and rSE adds renormalised single excitations. A CCSD(T)-corrected value is RPA+rSE's on the slab, or failing that r²SCAN+rVV10's, plus CCSD(T)'s difference from it on a capped cluster."], "members": [{"member": "EtOH", "note": "0.9 per nm²; O bonded to the surface's Hf at 2.32 Å, hydrogen-bonded; counted from a metastable form of the clean slab; the search also met a lower product of a reaction, at -2.78 eV in r²SCAN+rVV10; in RPA+rSE its class is unchecked against measurements", "RPA+rSE": -1.9, "RPA": -1.7, "r²SCAN+rVV10": -1.87, "rev-vdW-DF2": -1.62, "RPBE-D3": -1.35, "HSE06-D3": -1.77, "ωB97M-V": -1.88}, {"member": "EtSH", "note": "0.9 per nm²; S bonded to the surface's Hf at 2.72 Å, hydrogen-bonded; counted from a metastable form of the clean slab; the search also met a lower product of a reaction, at -1.99 eV in r²SCAN+rVV10; in r²SCAN+rVV10 its class is unchecked against measurements; in RPA+rSE its class is unchecked against measurements", "RPA+rSE": -1.28, "RPA": -1.08, "r²SCAN+rVV10": -1.28, "rev-vdW-DF2": -1.11, "RPBE-D3": -1.0, "HSE06-D3": -1.34, "ωB97M-V": -1.23}], "agreement": {"margin": 0.05, "all methods": {"on_each_member's_sign": {"agree": 2, "disagree": 0}, "on_each_pair's_order": {"agree": 1, "disagree": 0}}, "RPA against RPA+rSE": {"on_each_member's_sign": {"agree": 2, "disagree": 0}, "on_each_pair's_order": {"agree": 1, "disagree": 0}, "mean_difference": 0.2, "mean_absolute_difference_as_percent_of_the_mean_size": 12.6, "mean_absolute_difference_in_changes_between_members_as_percent_of_their_mean_size": 0.0}, "r²SCAN+rVV10 against RPA+rSE": {"on_each_member's_sign": {"agree": 2, "disagree": 0}, "on_each_pair's_order": {"agree": 1, "disagree": 0}, "mean_difference": 0.015, "mean_absolute_difference_as_percent_of_the_mean_size": 0.9, "mean_absolute_difference_in_changes_between_members_as_percent_of_their_mean_size": 4.8}, "rev-vdW-DF2 against RPA+rSE": {"on_each_member's_sign": {"agree": 2, "disagree": 0}, "on_each_pair's_order": {"agree": 1, "disagree": 0}, "mean_difference": 0.225, "mean_absolute_difference_as_percent_of_the_mean_size": 14.2, "mean_absolute_difference_in_changes_between_members_as_percent_of_their_mean_size": 17.7}, "RPBE-D3 against RPA+rSE": {"on_each_member's_sign": {"agree": 2, "disagree": 0}, "on_each_pair's_order": {"agree": 1, "disagree": 0}, "mean_difference": 0.415, "mean_absolute_difference_as_percent_of_the_mean_size": 26.1, "mean_absolute_difference_in_changes_between_members_as_percent_of_their_mean_size": 43.5}, "HSE06-D3 against RPA+rSE": {"on_each_member's_sign": {"agree": 2, "disagree": 0}, "on_each_pair's_order": {"agree": 1, "disagree": 0}, "mean_difference": 0.035, "mean_absolute_difference_as_percent_of_the_mean_size": 6.0, "mean_absolute_difference_in_changes_between_members_as_percent_of_their_mean_size": 30.6}, "ωB97M-V against RPA+rSE": {"on_each_member's_sign": {"agree": 2, "disagree": 0}, "on_each_pair's_order": {"agree": 1, "disagree": 0}, "mean_difference": 0.035, "mean_absolute_difference_as_percent_of_the_mean_size": 2.2, "mean_absolute_difference_in_changes_between_members_as_percent_of_their_mean_size": 4.8}}}]}